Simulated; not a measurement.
{"property": "nucleation of a metal on a surface: a small cluster, flat against heaped", "metal": "Mo", "atoms": 5, "substrate": "Ru(0001), with a quarter layer of O in hcp hollows (2×2)", "series": ["Mo clusters on Ru(0001), with a quarter layer of O in hcp hollows (2×2), by the number of atoms", "Clusters of 5 atoms on Ru(0001), with a quarter layer of O in hcp hollows (2×2), by the metal", "Clusters of 5 Mo atoms, by the substrate"], "slab": "The slab was cut from the bulk crystal, with 4 atomic layers. The lowest 2 are held at the bulk's places. Its cell has 68 atoms.", "method": "Plane-wave PAW DFT, with a dipole correction, a 3×3 k-mesh and 0.15 eV of Gaussian smearing, from which the energies are extrapolated to none. r²SCAN+rVV10 (cutoff 570 eV) chose the structures. RPBE (510 eV) and PBEsol (510 eV) relaxed those again wherever they give a value, with no wider search. All are on r²SCAN+rVV10's lattice. In the DFT code each final energy had a search for lower electronic states with collinear spins, which doesn't try every magnetic order. There is no spin–orbit, zero-point or thermal term, and no vibrations were calculated. The free atom is in each method's lowest state, which needn't be the real atom's.", "search": "The learned potentials PET-MAD-S v1.6.0 and PET-OMat-S v1.0.0 (with D3) and a third one relaxed 506 random, grown and altered starts, and any that split or came within 4.3 Å of its periodic image was dropped. r²SCAN+rVV10 at 450 eV on a 2×2 k-mesh shifted off Γ began to relax 22 of their low structures, and went on with 11, of which 3 had the full settings. A potential also chose some of the relaxations' steps, but every structure here ends on DFT's own forces (at most 0.06 eV/Å, or 0.08 in the other relaxed methods).", "definitions": "A cluster is heaped if an atom sits on top of others, or stands over 1.2 Å above one and clearly further from the slab, so an upright one counts. Any other is called flat, and can be tilted, puckered or even three-dimensional. Either may be a saddle. One under which a bond of the slab has parted counts apart, as reacted. Reactions, alloying and defects weren't searched for. But for their difference, the energies are of the lower of flat and heaped, and a positive binding is a gain.", "known_errors": "This method missed our own marks against measurements. In r²SCAN+rVV10, dimers' binding on metals had a median error of 47% (0.09 eV; always guessing the measured median gives 34%), too strong in 6 of 14, with the right sign in 10 of 11 changes over 0.1 eV. Lone atoms' binding, nearly all on metals, had a median error of 26% (0.53 eV; always guessing the measured median gives 15%), too strong in 21 of 26, with the right sign in 48 of 62 changes over 0.1 eV. Whether the flat cluster of six is the lower gave the observed wetting in 50 of 59 pairs, and wrongly said 'wets' in 9 and 'does not wet' in 0, while guessing that metals alone are wetted gets 50. No nitride, silica or passivated face was among these. A search of twice the effort from another seed, on 25 random pairs of this sort, ended over 0.1 eV lower for 8 of 129 structures and as much higher for 1 (by at most 1.2 eV, or 11% of that one's binding against free atoms). It found 6 forms that the first hadn't, and missed 3. With a denser mesh (and a metal one layer thicker) or a wider sheet, the binding per atom of 12 clusters of four against free atoms moved by at most 0.09 eV (2%). Heaped less flat moved by at most 0.11 eV (10% of its mean size), but for one case whose new search missed the lowest heap, by 2.0 eV.", "doubts": ["Some of these results are doubtful; see the notes after them."], "energies_eV": {"heaped less flat, for the whole cluster (positive if flat is lower)": {"r²SCAN+rVV10": -1.13, "PBEsol": -1.0}, "binding per atom, against lone adatoms": {"r²SCAN+rVV10": 0.84, "PBEsol": 0.89}, "binding of the last atom, against a lone adatom": {"r²SCAN+rVV10": 1.07, "PBEsol": 1.28}, "energy per atom over the bulk metal": {"r²SCAN+rVV10": 1.45, "PBEsol": 1.45}, "binding per atom, against free atoms": {"r²SCAN+rVV10": 4.54, "PBEsol": 5.67}, "binding against two clusters, of 3 and 2 atoms": {"r²SCAN+rVV10": 1.22, "PBEsol": 1.29}}, "agreement_on_the_sign": {"heaped less flat, for the whole cluster (positive if flat is lower)": "all 2 methods agree", "binding per atom, against lone adatoms": "all 2 methods agree"}, "changes_of_form": ["In RPBE the heaped cluster reacted with the surface.", "Of the flat structures that r²SCAN+rVV10 followed, 5 reacted with the surface and 1 came too near its periodic image. So the one that is given may be barely stable, or a saddle."], "reacted_over_the_lowest_intact_in_r²SCAN+rVV10_eV": -6.75, "structures_in_r²SCAN+rVV10": {"surface_cell_ang": [[10.79, 0.0], [-5.39, 9.34]], "flat": {"shape": "planar", "raised_atoms": 0, "distances_between_neighbours_ang": [2.28, 2.33, 2.46, 2.47, 2.72, 2.73], "each_atom's_nearest_in_the_slab_ang": ["Ru 2.55, Ru 2.59, Ru 2.84, O 2.91", "Ru 2.57, Ru 2.58, Ru 2.86, O 2.95", "Ru 2.59, Ru 2.61, Ru 2.74, O 2.85", "Ru 2.58, Ru 2.60, Ru 2.76, O 2.97", "Ru 2.59, Ru 2.60, Ru 2.75, O 2.82"], "heights_over_the_clean_slab's_highest_atom_but_H_ang": [1.04, 1.05, 1.02, 1.05, 1.02], "largest_move_of_a_slab_atom_but_H_ang": 0.16, "bader_charge_e": 1.88, "atoms'_Hirshfeld_moments_muB": [0.5, -0.5, 0.9, -0.1, -1.0], "moment_of_the_cell_muB": -0.1, "work_function_eV": 3.71, "binding_within_the_cluster_lifted_off_and_frozen_eV": 7.73, "binding_of_that_frozen_cluster_to_the_slab_eV": 13.81, "distance_to_its_periodic_image_ang": 5.6, "atoms_from_its_middle_ang": ["Mo 1.17 -2.31 0.00", "Mo -1.17 -2.27 0.01", "Mo -1.15 2.34 -0.02", "Mo 0.02 -0.12 0.01", "Mo 1.13 2.37 -0.01"], "nearest_slab_atoms_ang": ["Ru -0.01 -3.10 -2.12", "Ru -1.32 -0.81 -2.11", "Ru 1.32 -0.82 -2.11", "Ru 0.00 1.54 -2.19", "Ru 1.40 3.88 -2.12", "Ru -1.41 3.88 -2.11", "Ru -2.71 1.63 -2.15", "Ru 2.70 1.63 -2.14", "O 0.00 4.77 -0.95", "Ru 2.70 -3.13 -2.23", "Ru -2.71 -3.13 -2.23", "O 0.00 -4.80 -0.95", "O 2.82 0.01 -0.95", "O -2.83 0.01 -0.96"]}, "heaped": {"shape": "three-dimensional", "raised_atoms": 1, "distances_between_neighbours_ang": [2.34, 2.34, 2.47, 2.47, 2.55, 2.55, 2.61, 2.62], "each_atom's_nearest_in_the_slab_ang": ["O 2.20, Ru 2.51", "O 2.03", "O 2.03", "O 2.20, Ru 2.51", "O 3.81"], "heights_over_the_clean_slab's_highest_atom_but_H_ang": [1.09, 1.23, 1.23, 1.09, 2.95], "largest_move_of_a_slab_atom_but_H_ang": 0.37, "bader_charge_e": 2.11, "atoms'_Hirshfeld_moments_muB": [0.0, 0.0, 0.0, 0.0, 0.0], "moment_of_the_cell_muB": 0.0, "work_function_eV": 3.76, "binding_within_the_cluster_lifted_off_and_frozen_eV": 9.8, "binding_of_that_frozen_cluster_to_the_slab_eV": 12.88, "distance_to_its_periodic_image_ang": 7.5, "atoms_from_its_middle_ang": ["Mo -1.67 0.55 -0.43", "Mo 1.67 -0.55 -0.29", "Mo 0.36 1.72 -0.29", "Mo -0.35 -1.72 -0.43", "Mo -0.02 -0.01 1.43"], "nearest_slab_atoms_ang": ["O 0.43 3.46 -1.32", "O 3.21 -1.37 -1.32", "O -2.36 -1.36 -1.25", "Ru -2.49 0.16 -2.77", "Ru -1.10 -2.24 -2.77", "Ru 0.22 0.12 -2.37", "Ru -1.17 2.47 -2.52", "Ru 1.71 2.47 -2.64", "Ru 2.99 0.24 -2.64", "Ru 1.55 -2.25 -2.52"]}, "reacted": {"shape": "planar", "distances_between_neighbours_ang": [2.67, 2.71, 2.73, 2.74, 2.74, 2.81, 2.86], "each_atom's_nearest_in_the_slab_ang": ["O 1.94", "O 1.88, O 1.88", "O 1.94", "O 1.93", "O 1.91, O 1.93"], "heights_over_the_clean_slab's_highest_atom_but_H_ang": [0.9, 0.98, 0.86, 0.96, 0.92], "slab_bonds_parted": {"O–Ru": 10}, "largest_move_of_a_slab_atom_but_H_ang": 2.55, "bader_charge_e": 5.07, "atoms'_Hirshfeld_moments_muB": [0.0, 0.0, 0.0, 0.0, 0.0], "moment_of_the_cell_muB": 0.0, "work_function_eV": 4.78, "distance_to_its_periodic_image_ang": 5.4, "atoms_from_its_middle_ang": ["Mo 0.87 0.44 -0.02", "Mo -0.55 2.79 0.06", "Mo -1.99 0.48 -0.06", "Mo -0.57 -1.86 0.03", "Mo 2.24 -1.85 -0.01"], "nearest_slab_atoms_ang": ["O 0.90 2.08 1.02", "O -2.05 2.12 0.97", "O 0.86 -2.48 1.16", "O 4.13 -1.70 -0.34", "Ru -3.25 -0.39 -1.99", "Ru -1.86 1.98 -2.10", "Ru 2.15 -0.32 -2.09", "Ru 0.83 1.95 -2.08", "Ru -0.53 -0.37 -2.05", "Ru -1.88 -2.74 -1.99", "Ru 0.85 -2.70 -2.00", "Ru -0.52 4.32 -2.01", "Ru 3.60 -2.74 -2.07"]}}, "lone_adatom": {"binding_against_the_free_atom_eV": {"r²SCAN+rVV10": 3.7, "RPBE": 3.39, "PBEsol": 4.78}, "in_r²SCAN+rVV10": {"each_atom's_nearest_in_the_slab_ang": ["Ru 2.24, Ru 2.48, Ru 2.48"], "heights_over_the_clean_slab's_highest_atom_but_H_ang": [0.69], "largest_move_of_a_slab_atom_but_H_ang": 0.15, "bader_charge_e": 0.69, "atoms'_Hirshfeld_moments_muB": [1.2], "moment_of_the_cell_muB": 0.0, "work_function_eV": 4.41}}, "free_atom's_unpaired_electrons": {"r²SCAN+rVV10": 6.0, "RPBE": 6.0, "PBEsol": 6.0}, "bulk_metal_cohesive_energy_eV": {"r²SCAN+rVV10": 5.99, "RPBE": 5.65, "PBEsol": 7.12}, "clean_slab_in_r²SCAN+rVV10": {"work_function_eV": 5.3}, "other_runs": "Those of the lone adatom, the clean slab and the other references are in this pair's record of two atoms, and each smaller cluster's in its own.", "notes_on_the_results": {"doubts": ["With 4 and 5 Mo a learned potential gave a lower structure that came too near its periodic image, such as an endless chain, so a larger cell may hold a lower and longer shape.", "With 1, 2, 3, 4 and 5 Mo a reacted structure lies lower in r²SCAN+rVV10, so the intact ones that the energies use are only metastable.", "The clean slab is magnetic in r²SCAN+rVV10, which may be an artefact, and the energies there include whatever of that magnetism the metal quenches."]}, "run_times": ["relaxations with a learned potential, and not DFT, 3 runs (73 atoms): 10 to 33 s each on one shared H100.", "search for a cluster's structures on the learned potential PET-MAD-S v1.6.0 (73 atoms): 1,194 s on 8 vCPUs (AMD EPYC).", "search for a cluster's structures on the learned potential PET-OMat-S v1.0.0 (73 atoms): 664 s on 8 vCPUs (AMD EPYC).", "r²SCAN+rVV10 points of a first look at a cluster (first steps chosen on PET-OMat-S v1.0.0, corrected to them), in the DFT code, 15 runs (73 atoms): 238 to 1,294 s each on 8 vCPUs (AMD EPYC, Intel Xeon).", "r²SCAN+rVV10 points of a first look at a cluster, in the DFT code, 2 runs (73 atoms): 390 to 425 s each on 8 vCPUs (AMD EPYC).", "r²SCAN+rVV10 points of a first look at a cluster (first steps chosen on PET-MAD-S v1.6.0, corrected to them), in the DFT code, 5 runs (73 atoms): 388 to 835 s each on 8 vCPUs (AMD EPYC).", "r²SCAN+rVV10 points that relax a cluster (first steps chosen on PET-OMat-S v1.0.0, corrected to them), in the DFT code, 9 runs (73 atoms): 2,139 to 5,638 s each on 8 vCPUs (AMD EPYC, Intel Xeon).", "r²SCAN+rVV10 points that relax a cluster (first steps chosen on PET-MAD-S v1.6.0, corrected to them), in the DFT code (73 atoms): 163 s on 8 vCPUs (AMD EPYC).", "r²SCAN+rVV10 points that relax a cluster, with the search for lower states (first steps chosen on PET-MAD-S v1.6.0, corrected to them), in the DFT code (73 atoms): 2,012 s on 16 vCPUs (AMD EPYC).", "r²SCAN+rVV10 points that relax a cluster, with the search for lower states, in the DFT code (73 atoms): 1,858 s on 16 vCPUs (AMD EPYC).", "r²SCAN+rVV10 points that relax a cluster, with the search for lower states (first steps chosen on PET-OMat-S v1.0.0, corrected to them), in the DFT code (73 atoms): 4,552 s on 16 vCPUs (Intel Xeon 6975P-C).", "RPBE points that relax a cluster, with the search for lower states (first steps chosen on PET-OMat-S v1.0.0, corrected to them), in the DFT code (73 atoms): 5,259 s on 16 vCPUs (Intel Xeon).", "PBEsol points that relax a cluster, with the search for lower states (first steps chosen on PET-OMat-S v1.0.0, corrected to them), in the DFT code (73 atoms): 1,705 s on 16 vCPUs (AMD EPYC 9755).", "r²SCAN+rVV10 single points of a cluster lifted off its slab, with the search for lower states, in the DFT code, 2 runs (5 atoms): 409 to 410 s each on 8 vCPUs (AMD EPYC).", "RPBE points that relax a cluster, with the search for lower states (first steps chosen on PET-MAD-S v1.6.0, corrected to them), in the DFT code (73 atoms): 860 s on 16 vCPUs (AMD EPYC).", "PBEsol points that relax a cluster, with the search for lower states (first steps chosen on PET-MAD-S v1.6.0, corrected to them), in the DFT code (73 atoms): 992 s on 16 vCPUs (Intel Xeon)."]}